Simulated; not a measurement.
{"title": "Electromigration barriers: the Si antisite with a vacancy in OsSi", "crystal": {"formula": "OsSi", "structure": "CsCl type", "space group": "Pm-3m (221)", "r²SCAN conventional cell's edges in Å, and its angles": [2.936, 2.936, 2.936, 90.0, 90.0, 90.0]}, "method": "Plane-wave PAW DFT in our DFT code, in a periodic cell of 108 sites, at the perfect crystal's lattice at 0 K, with no spin–orbit coupling or zero-point energy. The learned potential PET-MAD proposed the starting structures, and gives none of the values. Structures and vibrations are r²SCAN's, without spin, with 0.25 eV of Gaussian smearing and k-points about 0.25 Å⁻¹ apart. Energies are single points on an interpolated mesh that is three times as fine, extrapolated from 0.15 eV of smearing to none, each with a search for lower electronic and magnetic states at 0.36 Å⁻¹. PBEsol and RPBE take those structures, scaled to their own volumes of the crystal. The smooth cutoff's middle is 540 eV in r²SCAN and 360 eV in the others. Each energy is corrected to zero pressure, by r²SCAN's stress and bulk modulus. The vibrations of form 2, form 3 and the saddle of hop 2 were run separately, in 25 minutes on an H100, and aren't among its listed runs.", "lab_check": "This method missed its lab check. The main method differed from the measured values of 12 energies of vacancies' formation and migration by 12% on average; 5 elements' activation energies of self-diffusion by 3% on average; 5 elements' diffusion coefficients at high temperatures by a factor of 6.9 on average (all too low); 7 tracers' activation energies in compounds by 27% on average (5 too high); and 4 tracers' diffusion coefficients in compounds by a factor of 110 on average (all too low). Those are in Al, Co, Cu, Mo, MoSi2, Ni2Si, Ni3Al, NiAl, TiAl and W, and we found no firm value for Ru, Rh or Ir. Only the compounds' tracers were outside our limits. Compounds were taken as exactly stoichiometric, though a slight excess of one element can move their energies by more than these misses.", "our_tests": "In r²SCAN, in five or six crystals of high symmetry, cells of over twice the size moved 24 single defects' formation energies by 2% on average (0.13 eV at most), and 10 vacancies' barriers by 2% (0.08 eV). One of those cells' 9 searches for an interstitial missed its lowest form, by 0.2 eV. Denser k-points moved such energies by under 1% on average, and prefactors by up to threefold. A second search, on another potential, repeated 20 of 20 defects' barriers, and VASP's single points differed on 13 by under 1% on average (0.04 eV at most). A search can still miss a lower form or route. ", "about": "As this defect travels it carries 2 Os atoms the other way and 1 Si atom with it. A migration barrier is the highest saddle of the lowest route found on which the defect advances without end, over the lowest form that has the same atoms, which needn't lie on that route. How much it carries depends on its number too, so the activation energy adds its formation energy, with atoms taken from or given to the bulk. That is an effective energy at 300 °C, with the chemical potentials that the bulk's single defects set at the exact composition. Rates are from classical harmonic transition-state theory, with the forms in equilibrium with each other, and are poor for barriers under about 0.15 eV. All methods use r²SCAN's vibrations of all the free atoms, in which any mode under 1.0 THz counts as that, but for a saddle's unstable one. Diffusion is that of a walk on the listed hops. A hop with no prefactor of its own takes that of r²SCAN's limiting one, and a form with no vibrations of its own takes the entropy of r²SCAN's lowest. The walk's count of parallel paths can be threefold off. The temperatures stand for a working chip, an accelerated test and the hottest step in making its wiring, at zero pressure. The current's force isn't calculated here. Lengths are in Å, volumes in Å³, charges in e and moments in μB. Bader charges are rough, and are left out where the program found their basins unstable. In r²SCAN the Si antisite with a vacancy rests at 0 K as 2 × Os vacancy and Si interstitial, which is 0.07 eV lower, and its barrier counts from there.", "search": {"about": "The potential tried hops of near atoms of either element into an empty site, and of two in a chain where one alone fell back. The defect had to stay within about 5 Å across, with at most three further misplaced atoms or empty sites. It sought no saddle over 7 eV. r²SCAN screened the likely hops by single points, and refined the lowest routes by climbing-image elastic bands.", "on the potential": {"forms": 71, "elastic bands": 296}, "in r²SCAN": {"single points": 25, "relaxations": 6, "elastic bands": 3}}, "effective formation energy of its lowest form, eV": {"r²SCAN": 3.39, "PBEsol": 3.8, "RPBE": 3.32, "spread": "0.48 eV, or 14% of their mean size"}, "binding energy of form 1 against its parts far apart (2 × Os vacancy and Si interstitial), in eV, positive if bound": {"r²SCAN": 5.17, "PBEsol": 5.25, "RPBE": 4.69}, "supercell": [[8.8077, 8.8077, 0.0], [8.8077, 0.0, 8.8077], [8.8077, 0.0, -8.8077]], "perfect crystal, in r²SCAN": {"Si": {"mean Bader charge": 1.09, "mean Bader volume": 8.5}, "Os": {"mean Bader charge": -1.09, "mean Bader volume": 16.8}}, "forms, with energies over each method's lowest": [{"form": 1, "energy, eV": {"r²SCAN": 0.0, "PBEsol": 0.07, "RPBE": 0.0}, "in r²SCAN": {"parts": [{"part": "Os vacancy", "neighbours": {"Si": "1 at 1.41, 1 at 2.36, 3 at 2.47, 3 at 2.56, 1 at 3.68", "Os": "6 at 2.92"}, "neighbours in the perfect cell": {"Si": "8 at 2.54", "Os": "6 at 2.94"}, "neighbours' mean Bader charges": {"Si": 0.97, "Os": -1.27}}, {"part": "Os vacancy", "neighbours": {"Si": "1 at 1.41, 1 at 2.36, 3 at 2.47, 3 at 2.56, 1 at 3.68", "Os": "6 at 2.92"}, "neighbours in the perfect cell": {"Si": "8 at 2.54", "Os": "6 at 2.94"}, "neighbours' mean Bader charges": {"Si": 0.97, "Os": -1.27}}, {"part": "Si interstitial", "neighbours": {"Si": "1 at 2.27, 3 at 2.51", "Os": "3 at 2.41"}, "Bader charge": 0.68, "Bader volume": 10.8}], "dumbbell": "Si and Si share Si's site, 2.27 Å apart along about ⟨11-1⟩.", "the parts' distances from each other": [5.09, 3.68, 1.41], "other atoms far off any site, with that distance": [["Si", 1.13]], "structure": {"elements, in order": "Si55Os52", "positions": [[10.2607, 1.453, -7.2794], [4.4646, 1.4825, -1.4827], [4.4065, 1.4679, 1.4706], [13.2153, 1.4594, -4.4077], [13.2191, 4.4114, -7.3565], [7.3299, 1.4679, -4.4137], [7.3481, 1.4626, -1.4627], [7.336, 1.4763, 1.4717], [7.3371, 1.4679, 4.4011], [16.087, 1.4529, -1.453], [7.3299, 4.4137, -1.468], [7.3298, 4.4132, 1.4778], [16.1642, 4.4114, -4.4115], [16.251, 7.4433, -7.4433], [10.281, 1.4732, -4.3955], [10.2756, 1.4679, -1.468], [10.2703, 1.4626, 1.4596], [10.2904, 1.4826, 4.3431], [10.9301, 2.1224, 6.6852], [10.2672, 4.4076, -4.4076], [10.281, 4.3954, -1.4733], [10.2757, 4.4137, 1.4778], [10.3373, 4.3729, 4.4347], [19.098, 4.4645, -1.4827], [10.2607, 7.2793, -1.4531], [10.2138, 7.3708, 1.4368], [19.0833, 7.3298, -4.4138], [13.2032, 1.4732, -1.4733], [13.2214, 1.4679, 1.4778], [13.1805, 1.5297, 4.4348], [13.2275, 4.4197, -4.4198], [13.2153, 4.4075, -1.4595], [13.2215, 4.4138, 1.4773], [13.1079, 4.3001, 4.5074], [13.1806, 4.3729, 7.278], [13.2192, 7.3565, -4.4115], [13.2142, 7.337, -1.468], [13.1948, 7.332, 1.4755], [13.2215, 7.3303, 4.3938], [22.029, 7.3298, -1.468], [16.1785, 1.4061, 1.4368], [16.1447, 4.4065, -1.468], [16.1398, 4.387, 1.4755], [16.138, 4.4137, 4.3938], [16.1375, 7.3298, -4.4133], [16.1436, 7.3359, -1.4764], [16.1314, 7.3237, 1.4839], [16.1398, 7.3321, 4.4206], [16.1785, 7.3708, 7.4016], [19.0833, 4.4065, 1.4706], [19.078, 7.348, -1.4627], [19.0918, 7.3359, 1.4717], [19.0833, 7.337, 4.4011], [22.0286, 7.3297, 1.4778], [0.8141, 0.8141, -0.8141], [2.917, -0.0196, 0.0193], [2.9356, 0.0094, 2.9444], [2.9554, 2.9554, -0.0191], [5.854, 0.0048, -5.854], [5.8805, 0.0001, -2.9265], [5.8579, -0.0075, 0.0074], [5.8689, 0.0016, 2.9387], [5.8633, 0.0094, 5.872], [5.859, 2.9411, -2.9412], [5.8804, 2.9264, -0.0002], [5.8746, 2.9343, 2.9331], [5.854, 5.8539, -0.005], [8.8024, -0.0052, -5.8844], [8.8088, 0.0011, -2.9385], [8.8016, -0.0061, 0.006], [8.8002, -0.0075, 2.9498], [8.7883, -0.0194, 5.8908], [8.8171, 2.9356, -5.8633], [8.8051, 2.9348, -2.9349], [8.8088, 2.9383, -0.0011], [8.8079, 2.9264, 2.9272], [8.8269, 2.9554, 5.8522], [8.8172, 5.8632, -2.9356], [8.8025, 5.8843, 0.0052], [8.8126, 5.854, 2.9537], [11.7426, -0.0026, -2.9349], [11.746, 0.001, -0.0011], [11.7341, 0.0002, 2.9272], [11.751, 2.9432, -5.8858], [11.7496, 2.9419, -2.9419], [11.7425, 2.9348, 0.0026], [11.7488, 2.9411, 2.9487], [11.7631, 0.0192, 5.8522], [11.7421, 5.8746, -5.8746], [11.751, 5.8858, -2.9433], [11.7434, 5.8631, -0.0095], [11.7388, 5.8896, 2.918], [11.7488, 5.8589, 5.8665], [14.692, -0.0053, 0.0052], [14.6935, 2.9432, -2.9433], [14.6709, 2.9356, -0.0095], [14.6974, 2.9311, 2.918], [14.6845, 5.8768, -5.8769], [14.6822, 5.8745, -2.9344], [14.6766, 5.8689, -0.0017], [14.6746, 5.8669, 2.9407], [14.6974, 5.8896, 5.8765], [17.5959, 2.917, 0.0193], [17.6156, 5.8804, -2.9265], [17.6079, 5.8579, 0.0075], [17.617, 5.8689, 2.9387], [20.5418, 5.8804, -0.0002]]}}}, {"form": 2, "energy, eV": {"r²SCAN": 0.07, "PBEsol": 0.0, "RPBE": 0.04}, "in r²SCAN": {"parts": ["Os vacancy", "Si on Os's site"], "the parts' distances from each other, from an antisite's lattice site": [5.09], "its vibrations' entropy over form 1's, with thermal expansion, in k": 1.1, "its share of these defects at 300 °C": 0.42}}, {"form": 3, "energy, eV": {"r²SCAN": 0.14, "PBEsol": 0.06, "RPBE": 0.1}, "in r²SCAN": {"parts": ["Os vacancy", "Si on Os's site"], "the parts' distances from each other, from an antisite's lattice site": [4.15], "its vibrations' entropy over form 1's, with thermal expansion, in k": 1.4, "its share of these defects at 300 °C": 0.25}}, {"form": 4, "energy, eV": {"r²SCAN": 0.58, "PBEsol": 0.46, "RPBE": 0.49}, "in r²SCAN": {"parts": ["Os vacancy", "Si on Os's site"], "the parts' distances from each other, from an antisite's lattice site": [2.94]}}, {"form": 5, "energy, eV": {"r²SCAN": 1.49, "PBEsol": 1.54, "RPBE": 1.28}, "in r²SCAN": {"parts": ["Os vacancy", "Si on Os's site", "Si on Os's site", "Os on Si's site"], "the parts' distances from each other, from an antisite's lattice site": [2.94, 4.15, 2.54, 2.94, 2.54, 2.54], "other atoms far off any site, with that distance": [["Os", 0.74]]}}, {"form": 6, "energy, eV": {"r²SCAN": 2.21, "PBEsol": 2.14, "RPBE": 1.93}, "in r²SCAN": {"parts": ["Os vacancy", "Si on Os's site", "Si on Os's site", "Os on Si's site"], "the parts' distances from each other, from an antisite's lattice site": [2.94, 2.94, 2.54, 4.15, 2.54, 2.54], "other atoms far off any site, with that distance": [["Os", 0.68]]}}], "hops, with energies likewise": [{"hop": 1, "from form": 4, "to form": 4, "moves": ["Si goes 3.01 Å along about ⟨100⟩, from Os's site to Os's site"], "saddle, eV": {"r²SCAN": 2.15, "PBEsol": 2.16, "RPBE": 1.93}}, {"hop": 2, "from form": 5, "to form": 6, "moves": ["Si goes 2.45 Å, from Os's site to Si's site", "Si goes 2.33 Å, from Si's site to Os's site"], "saddle, eV": {"r²SCAN": 3.01, "PBEsol": 3.03, "RPBE": 2.67}, "r²SCAN Vineyard prefactor from form 1, THz": 0.59}, {"hop": 3, "from form": 5, "to form": 4, "moves": ["Si goes 2.75 Å along about ⟨11-1⟩, from Os's site to Si's site", "Os goes 2.48 Å, from Si's site to Os's site"], "saddle, eV": {"r²SCAN": 3.12, "PBEsol": 3.11, "RPBE": 2.78}, "r²SCAN Vineyard prefactor from form 1, THz": 31.0}], "directions": {"in any direction": {"the hops in one period of r²SCAN's route, each in some orientation and sense": [3, 1, 3, 2, 2, 3, 3, 2, 2], "limiting hop": {"r²SCAN": 3, "PBEsol": 3, "RPBE": 3}, "migration barrier, eV": {"r²SCAN": 3.12, "PBEsol": 3.11, "RPBE": 2.78, "spread": "0.34 eV, or 11% of their mean size"}, "form 1 isn't on this route, whose barrier from its own lowest form is, in eV": {"r²SCAN": 2.54, "PBEsol": 2.64, "RPBE": 2.29}, "each method's limiting saddle over the plain Si antisite with a vacancy, eV": {"r²SCAN": 3.05, "PBEsol": 3.11, "RPBE": 2.75}, "activation energy, with its formation, eV": {"r²SCAN": 6.51, "PBEsol": 6.91, "RPBE": 6.1, "spread": "0.81 eV, or 12% of their mean size"}, "r²SCAN migration volume": 3.2, "rates": {"r²SCAN unstable mode, i THz": 1.7, "r²SCAN Vineyard prefactor from form 1, in the fixed cell, THz": 31.0, "prefactor with thermal expansion, as used, THz": 230.0, "prefactor in a method with another limiting hop or lowest form, from r²SCAN's vibrations of those, with thermal expansion, as used, THz": {"PBEsol": 79.0}, "log10 of the passages over one such saddle each way, per second, over the number of defects in the lowest form": {"100 °C": {"r²SCAN": -27.8, "PBEsol": -28.1, "RPBE": -23.2, "spread": 4.9}, "300 °C": {"r²SCAN": -13.1, "PBEsol": -13.4, "RPBE": -10.1, "spread": 3.3}, "400 °C": {"r²SCAN": -9.0, "PBEsol": -9.4, "RPBE": -6.5, "spread": 2.9}}}, "log10 of the defect's own diffusion coefficient at 300 °C, in cm²/s": {"r²SCAN": -29.5, "PBEsol": -30.2, "RPBE": -26.8}, "doubts": ["Some of these results are doubtful; see the notes after them."], "limiting saddle, in r²SCAN": {"moving atoms": [{"element": "Si", "off the straight line": 0.05, "neighbours": {"Os": "1 at 2.30, 1 at 2.48, 1 at 2.58", "Si": "1 at 2.46, 1 at 2.48, 1 at 2.51, 1 at 2.59, 1 at 2.85, 2 at 2.92"}, "Bader charge": 0.64, "Bader volume": 11.0}, {"element": "Os", "off the straight line": 0.26, "neighbours": {"Si": "1 at 2.30, 2 at 2.34, 1 at 2.44, 1 at 2.49, 1 at 2.61", "Os": "1 at 2.71, 1 at 2.80"}, "Bader charge": -1.85, "Bader volume": 19.8}], "structure": {"elements, in order": "Si55Os52", "positions": [[10.2312, 1.561, -7.2329], [4.5521, 1.5232, -1.4724], [4.4597, 1.5232, 1.5017], [13.207, 1.4533, -4.4095], [13.2021, 4.384, -7.3736], [7.3113, 1.485, -4.3865], [7.3577, 1.452, -1.459], [7.3468, 1.4474, 1.4647], [7.3639, 1.4737, 4.3974], [16.0928, 1.4958, -1.4962], [7.343, 4.4062, -1.4765], [7.3763, 4.4044, 1.4994], [16.1835, 4.3985, -4.3753], [16.1299, 7.3758, -7.3487], [10.2651, 1.4684, -4.3847], [10.2747, 1.467, -1.4716], [10.2626, 1.4865, 1.4857], [10.4238, 1.321, 4.6039], [11.9608, -0.2144, 9.0383], [10.2653, 4.3956, -4.4179], [10.2983, 4.3884, -1.4689], [10.3128, 4.4435, 1.4678], [10.2681, 4.385, 4.3878], [19.0619, 4.3214, -1.477], [10.3147, 7.2205, -1.5871], [9.9015, 7.6308, 1.2747], [19.0972, 7.316, -4.4291], [13.2038, 1.4765, -1.4825], [13.2118, 1.4696, 1.4802], [13.1469, 1.4174, 4.4386], [13.247, 4.3973, -4.4222], [13.2336, 4.4406, -1.441], [13.2104, 4.3779, 1.4664], [13.2045, 4.4176, 4.3792], [13.2098, 4.4078, 7.3329], [13.167, 7.369, -4.4061], [12.8595, 7.6529, -1.8428], [13.3404, 7.1903, 1.5432], [13.2118, 7.3257, 4.4115], [22.0249, 7.3238, -1.4768], [16.1291, 1.4127, 1.4713], [16.1676, 4.382, -1.4858], [16.1475, 4.3826, 1.455], [16.1623, 4.3981, 4.4186], [16.1387, 7.3067, -4.3866], [16.1163, 7.3089, -1.4467], [16.183, 7.3251, 1.4808], [16.159, 7.337, 4.4167], [16.1706, 7.3735, 7.3977], [19.101, 4.3995, 1.4513], [19.086, 7.3197, -1.4772], [19.083, 7.3265, 1.4682], [19.1279, 7.3615, 4.4082], [22.0286, 7.3162, 1.4698], [0.4982, 0.5241, -0.4781], [2.3812, 0.6861, -1.7855], [2.8945, -0.0196, 2.7762], [2.9245, 2.9368, -0.0085], [5.8416, -0.0042, -5.8498], [5.8557, -0.033, -2.9361], [5.8315, -0.0357, 0.0442], [5.844, -0.0075, 2.9494], [5.843, -0.0168, 5.8781], [5.8838, 2.9282, -2.935], [5.8844, 2.9224, -0.0082], [5.8778, 2.9355, 2.9329], [5.892, 5.8469, -0.0009], [8.7524, 0.0097, -5.7888], [8.7976, 0.0007, -2.8981], [8.8059, -0.0194, 0.0133], [8.7953, 0.0026, 2.9401], [8.7264, 0.0016, 5.8719], [8.8094, 2.9447, -5.8474], [8.8093, 2.9391, -2.9296], [8.8092, 2.9314, -0.0114], [8.8139, 2.9393, 2.9131], [8.786, 2.9551, 5.8422], [8.8228, 5.8664, -2.937], [8.835, 5.8792, -0.0226], [8.8352, 5.8795, 2.936], [11.727, 0.0068, -2.9966], [11.7441, 0.0065, -0.028], [11.7234, -0.0169, 2.9356], [11.7518, 2.9152, -5.8726], [11.7378, 2.9269, -2.9503], [11.7407, 2.9588, -0.02], [11.7426, 2.9191, 2.8981], [11.7585, 3.0375, 5.8022], [11.7594, 5.8373, -5.8947], [11.7711, 5.8365, -2.9916], [11.8098, 5.9675, -0.0181], [11.775, 5.8557, 2.9313], [11.7575, 5.9102, 5.8698], [14.6944, -0.0205, 0.0118], [14.6598, 2.9135, -2.9407], [14.6628, 2.9028, -0.0049], [14.6859, 2.9254, 2.9419], [14.6915, 5.8802, -5.8792], [14.7061, 5.8315, -2.9349], [14.7391, 5.8195, 0.0341], [14.7236, 5.8559, 2.975], [14.7017, 5.8608, 5.8843], [17.5772, 2.89, 0.03], [17.6409, 5.883, -2.9282], [17.6512, 5.8421, -0.0037], [17.6414, 5.8721, 2.9408], [20.569, 5.8736, -0.0079]]}}, "notes_on_the_results": {"doubts": ["Hop 2's Vineyard prefactor from form 2 is 0.023 THz, about a hundredfold or more from our hops' median. With thermal expansion, as used, that hop's prefactor from that form is 2.4 THz. We haven't tested whether the harmonic approximation holds there, so the rates or diffusion that rest on it, in r²SCAN, PBEsol and RPBE, may be far off."]}}}, "for reference, copper's vacancy, calculated alike": {"migration barrier, eV": {"r²SCAN": 0.81, "PBEsol": 0.82, "RPBE": 0.69}, "activation energy, with its formation, eV": {"r²SCAN": 1.96, "PBEsol": 2.07, "RPBE": 1.68}}, "doubts": ["Some of these results are doubtful; see the notes after them."], "notes_on_the_results": {"doubts": ["Among the single defects, which set the chemical potentials: The search found other magnetic states, lower by up to 0.09 eV in r²SCAN. Their energies are used, but their structures weren't relaxed again. r²SCAN tends to overstate metals' magnetism."]}, "run_times": ["r²SCAN relaxation of the crystal, and its stresses in each functional, in our DFT code (2 atoms): 31 s on 16 vCPUs (AMD EPYC).", "r²SCAN relaxation in our DFT code, 6 runs (107 to 108 atoms): 14 to 111 s each on 16 vCPUs (AMD EPYC).", "r²SCAN single point, with a search for lower electronic states, in our DFT code (108 atoms): 430 s on 16 vCPUs (AMD EPYC).", "PBEsol single point, with a search for lower electronic states, in our DFT code (108 atoms): 154 s on 16 vCPUs (AMD EPYC).", "RPBE single point, with a search for lower electronic states, in our DFT code (108 atoms): 159 s on 16 vCPUs (AMD EPYC).", "r²SCAN vibrations in our DFT code, 4 runs (107 to 108 atoms): 14 to 749 s each on one H200.", "search for forms and paths on a learned potential (107 atoms): 1,324 s on 16 vCPUs (AMD EPYC).", "r²SCAN single points on proposed structures in our DFT code, 3 runs (107 atoms): 183 to 383 s each on 16 vCPUs (AMD EPYC).", "r²SCAN climbing-image elastic band in our DFT code, 3 runs (107 atoms): 36 to 54 s each on one H200.", "r²SCAN single point, with a search for lower electronic states, in our DFT code, 8 runs (107 atoms): 19 to 27 s each on one H200.", "PBEsol single point, with a search for lower electronic states, in our DFT code, 8 runs (107 atoms): 11 to 26 s each on one H200.", "RPBE single point, with a search for lower electronic states, in our DFT code, 8 runs (107 atoms): 11 to 18 s each on one H200.", "search for forms and paths on a learned potential (107 atoms): 949 s on 32 vCPUs (AMD EPYC).", "r²SCAN single points on proposed structures in our DFT code, 2 runs (107 atoms): 15 to 19 s each on one H100.", "r²SCAN relaxation in our DFT code (107 atoms): 14 s on one H100.", "r²SCAN single point, with a search for lower electronic states, in our DFT code (107 atoms): 22 s on one H100.", "PBEsol single point, with a search for lower electronic states, in our DFT code (107 atoms): 19 s on one H100.", "RPBE single point, with a search for lower electronic states, in our DFT code (107 atoms): 14 s on one H100.", "r²SCAN vibrations, for some of the atoms, in our DFT code, 2 runs (107 atoms): 73 to 84 s each on one H100."]}